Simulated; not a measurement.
{"material": "P6₃/m Si₃N₄(10-10) on I4mm BaSrTi₂O₆(100) [perovskite (110)]", "family": "junctions of semiconductors and insulators", "design": {"substrate": "BaSrTi2O6", "film": "Si3N4", "fit": 1}, "method": "One abrupt interface between two stoichiometric slabs in vacuum, at 0 K, with the film strained to the substrate. Indices are on the axes of each space group's standard setting. Each crystal was relaxed beforehand in r²SCAN+rVV10 in VASP. The learned potential PET-MAD ranked its faces and endings, and with D3 chose the arrangement, and but for magnetic metals and some other magnets set the film's thinning and inner displacements and each slab's far face, which DFT holds as they are. r²SCAN+rVV10 in our DFT code (PAW, 480 eV, dipole correction) relaxed up to 6 Å on each side of the interface, and the same atoms of each slab alone, for up to three pairs of endings. The values are those of the pair with the highest work of separation less the cost of its two cuts, which is the potential's less what the bare slabs gain in DFT. Band edges are those of the unstrained bulk crystals in HSE06, plus any spin–orbit shift from r²SCAN in VASP, lined up by the atoms' potentials in each slab's middle, and followed to the interface along any field there.", "check_against_measurements": {"summary": "The valence offsets were compared with published measurements on 103 pairs, whatever face was measured, and the conduction offsets on 40, many of them derived from measured gaps. They were 0.91 and 0.93 eV off (root mean square). Half of the valence offsets were within 0.38 eV, but 19 missed by over 1 eV, and the worst by 3.9 eV. Sorted afterwards, those with a face that is said to be made neutral by a partly filled plane, or with a warning of a field, did no better than predicting no change, and those with a gap of over 6 eV were about 1.2 eV off. The work and the dipole are unchecked. About a fifth of the library was added after this comparison: most of its magnets, ordered alloys and semimetals, every crystal of over 24 atoms, and those with Pr, Nd or a noble gas.", "properties": {"valence offset": {"bar": "missed, with a mean error in a change of 0.92 eV, against a bar of 0.35 and 1.76 for predicting no change", "least_change_taken_as_resolved": "0.95 eV"}, "conduction offset": {"bar": "missed, with a mean error in a change of 0.70 eV, against a bar of 0.35 and 1.42 for predicting no change", "least_change_taken_as_resolved": "0.95 eV"}}}, "known_limit": "Our DFT code often warns that a k-mesh, which is shifted off Γ, lacks the crystal's symmetry. For 107 bulk crystals with that warning, the HSE06 gaps were within 0.1 eV of VASP's. Its effect on the slabs is untested.", "warnings": ["BaSrTi₂O₆ is a small ordered cell, which stands for a crystal whose mixed atoms are usually disordered. Its gap and band edges may differ from a random one's by a few tenths of an eV.", "Nothing tests how far the two crystals would react in time, or whether this interface could be grown. Other faces, endings or oxygen contents can give very different values."], "caution": "Some of these results are doubtful; see the notes after them.", "substrate": {"formula": "BaSrTi2O6", "space_group": "I4mm", "lattice_lengths_A": [5.577, 5.577, 7.928], "face": "(100)", "cells_in_the_ending": 1, "outer_planes_before_relaxing": "O₂, BaSrTi₂O₂ at 1.4 Å, O₄ at 2.8 Å (the cut goes through a plane of O₄, and leaves it partly filled, with O₂)", "on_the_relaxed_bare_face": "each element's outermost atom lies at a depth of 0.0 Å for O, 0.9 Å for Ba, 1.1 Å for Sr and 1.2 Å for Ti", "hse06_gap_eV": 3.31, "r2scan_rvv10_gap_without_spin_orbit_coupling_eV": 2.23, "spin_orbit_coupling_included": true, "bare_ionisation_energy_eV": 7.02, "bare_electron_affinity_eV": 3.72}, "film": {"formula": "Si3N4", "space_group": "P6_3/m", "lattice_lengths_A": [7.597, 7.597, 2.903], "face": "(10-10)", "cells_in_the_ending": 1, "outer_planes_before_relaxing": "Si, N₃ at 0.6 Å, Si at 1.1 Å, Si at 1.5 Å", "on_the_relaxed_bare_face": "each element's outermost atom lies at a depth of 0.0 Å for N and 0.2 Å for Si", "note": "The lattice lengths are the unstrained crystal's, and the bare levels the strained film's.", "hse06_gap_eV": 5.79, "r2scan_rvv10_gap_without_spin_orbit_coupling_eV": 4.97, "spin_orbit_coupling_included": false, "bare_ionisation_energy_eV": 6.83, "bare_electron_affinity_eV": 1.04}, "fit": "2 cells of Si₃N₄(10-10) on 1 of BaSrTi₂O₆(100), with [0001] along [010], in 44.2 Å² and 154 atoms; the film is strained by +4.4% and −3.9% in the plane and −0.8% along its normal", "values": {"valence_offset_eV": 1.29, "conduction_offset_eV": 3.78, "work_of_separation_J_per_m2": 1.68, "shortest_distance_across_A": 1.63, "interface_dipole_eV": 1.1, "alignment": "staggered (type II), with the lower conduction edge in BaSrTi₂O₆ and the higher valence edge in Si₃N₄"}, "standard_errors": {"valence_offset_eV": 0.07, "conduction_offset_eV": 0.07, "interface_dipole_eV": 0.07}, "definitions": {"valence_offset_eV": "The film's valence edge less the substrate's.", "conduction_offset_eV": "The film's conduction edge less the substrate's.", "work_of_separation_J_per_m2": "The energy to part the interface into two relaxed slabs, with the film still strained.", "shortest_distance_across_A": "The shortest distance between an atom of the substrate and one of the film.", "interface_dipole_eV": "How far joining raises the film's levels against the substrate's, from where a common vacuum level puts them.", "standard_errors": "Rough allowances for tied endings, a field in a slab, charge in r²SCAN's bands or a semimetal's gap on the k-mesh. They aren't statistical, and leave out the method's own error."}, "search": ["the learned potential PET-MAD, with D3's dispersion, relaxed 32 placings, and has a work of separation of 1.68 J/m² for this one", "BaSrTi₂O₆ ends, before relaxing and in one cell of its face, in O₂, BaSrTi₂O₂ at 1.4 Å, O₄ at 2.8 Å (the cut goes through a plane of O₄, and leaves it partly filled, with O₂)", "Si₃N₄ ends, before relaxing and in one cell of its face, in Si, N₃ at 0.6 Å, Si at 1.1 Å, Si at 1.5 Å", "BaSrTi₂O₆'s indices are on its ordered cell's axes, and its (100) is the (110) face of its parent perovskite"], "other_endings": [], "bonding": "shortest distance across 1.63 Å (Si–O, the film's atom first); contacts within 1.17 times their covalent radii and 0.7 Å of both atoms' shortest: Si–O 2.3 per nm² at 1.63 Å, N–Ba 4.5 per nm² at 2.69–3.25 Å", "structure": {"cell_A": [[5.577, 0.0, 0.0], [0.0, 7.928, 0.0], [0.0, 0.0, 51.84]], "symbols": "O O Ba Sr Ti Ti O O O O O O Ba Sr Ti Ti O O O O O O Ba Sr Ti Ti O O O O O O Ba Sr Ti Ti O O O O O O Ba Sr Ti Ti O O O O O O Ba Sr Ti Ti O O O O O O Ba Sr Ti Ti O O O O Si N N N Si Si N N Si Si N N N Si Si N N N Si Si N N Si Si N N N Si Si N N N Si Si N N Si Si N N N Si Si N N N Si Si N N Si Si N N N Si Si N N N Si Si N N Si Si N N N Si Si N N N Si Si N N Si Si N N N Si", "substrate_atoms": 70, "positions_from_the_learned_potential_A": [[1.21, 2.05, 6.59], [4.34, 5.78, 6.58], [5.57, 7.88, 7.51], [5.55, 3.92, 7.76], [3.04, 5.9, 7.75], [2.51, 1.96, 7.75], [2.77, 7.87, 7.63], [2.8, 3.89, 7.74], [4.06, 5.95, 9.24], [1.21, 5.86, 8.94], [1.5, 1.87, 9.23], [4.34, 1.91, 8.96], [2.77, 3.93, 10.51], [2.8, 7.92, 10.5], [5.52, 1.98, 10.47], [0.05, 5.98, 10.47], [5.57, 3.87, 10.47], [0.02, 7.84, 10.48], [1.4, 1.91, 11.87], [4.18, 1.91, 11.87], [4.19, 5.87, 11.88], [1.39, 5.87, 11.88], [0.0, 7.89, 13.27], [0.0, 3.95, 13.27], [2.79, 5.95, 13.27], [2.79, 1.98, 13.27], [2.79, 7.84, 13.27], [2.79, 3.88, 13.27], [4.19, 5.87, 14.66], [1.39, 5.87, 14.66], [1.4, 1.91, 14.67], [4.18, 1.91, 14.67], [2.79, 3.93, 16.06], [2.79, 7.92, 16.06], [0.0, 1.98, 16.06], [0.0, 5.95, 16.06], [0.0, 3.88, 16.06], [0.0, 7.84, 16.06], [1.4, 1.91, 17.45], [4.18, 1.91, 17.45], [4.19, 5.87, 17.46], [1.39, 5.87, 17.46], [0.0, 7.89, 18.85], [0.0, 3.95, 18.85], [2.79, 5.95, 18.85], [2.79, 1.98, 18.85], [2.79, 7.84, 18.85], [2.79, 3.88, 18.85], [4.15, 5.88, 20.33], [1.35, 5.87, 20.25], [1.42, 1.89, 20.32], [4.2, 1.93, 20.18], [2.81, 3.9, 21.59], [2.79, 0.03, 21.58], [0.07, 1.94, 21.71], [5.56, 6.0, 21.61], [0.02, 3.88, 21.72], [5.55, 7.82, 21.62], [1.2, 1.83, 23.2], [4.01, 1.83, 22.81], [4.34, 5.87, 23.29], [1.5, 5.99, 22.98], [0.13, 0.05, 25.27], [0.17, 3.94, 24.3], [2.74, 5.97, 24.24], [3.11, 1.99, 24.37], [2.87, 7.83, 24.57], [2.75, 3.87, 24.3], [1.52, 5.6, 25.81], [4.49, 2.21, 25.38], [0.2, 5.07, 45.06], [1.59, 1.27, 45.26], [1.59, 4.19, 45.05], [0.2, 6.71, 45.02], [1.59, 7.71, 44.58], [1.59, 2.52, 44.19], [0.2, 2.71, 43.2], [1.59, 7.71, 42.83], [0.2, 7.75, 41.85], [0.2, 2.87, 41.47], [1.59, 3.77, 41.04], [0.2, 6.27, 40.91], [0.2, 1.24, 40.83], [1.59, 5.4, 40.41], [0.2, 1.04, 39.1], [1.59, 5.2, 38.69], [1.59, 0.17, 38.6], [0.19, 2.68, 38.46], [1.59, 3.58, 38.02], [1.6, 6.62, 37.66], [0.2, 6.63, 36.68], [1.59, 3.79, 36.3], [0.19, 3.79, 35.32], [0.21, 6.83, 34.96], [1.6, 7.73, 34.52], [0.2, 2.31, 34.38], [0.2, 5.21, 34.3], [1.59, 1.44, 33.88], [0.2, 5.01, 32.57], [1.59, 1.25, 32.17], [1.59, 4.14, 32.07], [0.2, 6.65, 31.98], [1.59, 7.55, 31.54], [1.59, 2.66, 31.12], [0.2, 2.67, 30.12], [1.6, 7.73, 29.84], [0.21, 7.78, 28.87], [0.22, 2.67, 28.36], [1.58, 3.63, 27.83], [0.21, 6.15, 28.05], [0.19, 1.1, 27.76], [1.6, 5.31, 27.41], [2.99, 5.07, 45.06], [4.37, 1.27, 45.26], [4.38, 4.19, 45.05], [2.99, 6.71, 45.02], [4.38, 7.71, 44.58], [4.38, 2.52, 44.19], [2.98, 2.71, 43.2], [4.38, 7.71, 42.83], [2.99, 7.75, 41.85], [2.99, 2.87, 41.47], [4.38, 3.77, 41.04], [2.99, 6.27, 40.91], [2.99, 1.24, 40.83], [4.38, 5.4, 40.41], [2.99, 1.04, 39.1], [4.38, 5.2, 38.69], [4.38, 0.17, 38.6], [2.98, 2.68, 38.46], [4.38, 3.58, 38.02], [4.39, 6.62, 37.66], [2.99, 6.63, 36.68], [4.38, 3.79, 36.3], [2.98, 3.79, 35.32], [3.0, 6.83, 34.96], [4.39, 7.73, 34.52], [2.99, 2.31, 34.38], [2.99, 5.21, 34.3], [4.38, 1.44, 33.88], [2.99, 5.01, 32.57], [4.38, 1.25, 32.16], [4.38, 4.15, 32.04], [2.99, 6.65, 31.99], [4.38, 7.54, 31.54], [4.38, 2.65, 31.1], [2.98, 2.68, 30.12], [4.37, 7.67, 29.82], [2.97, 7.8, 28.82], [2.96, 2.67, 28.35], [4.38, 3.65, 27.97], [2.97, 6.14, 28.04], [2.96, 1.12, 27.73], [4.38, 5.3, 28.18]], "relaxed_positions_A": [[1.21, 2.05, 6.59], [4.34, 5.78, 6.58], [5.57, 7.88, 7.51], [5.55, 3.92, 7.76], [3.04, 5.9, 7.75], [2.51, 1.96, 7.75], [2.77, 7.87, 7.63], [2.8, 3.89, 7.74], [4.06, 5.95, 9.24], [1.21, 5.86, 8.94], [1.5, 1.87, 9.23], [4.34, 1.91, 8.96], [2.77, 3.93, 10.51], [2.8, 7.92, 10.5], [5.52, 1.98, 10.47], [0.05, 5.98, 10.47], [5.57, 3.87, 10.47], [0.02, 7.84, 10.48], [1.4, 1.91, 11.87], [4.18, 1.91, 11.87], [4.19, 5.87, 11.88], [1.39, 5.87, 11.88], [0.0, 7.89, 13.27], [0.0, 3.95, 13.27], [2.79, 5.95, 13.27], [2.79, 1.98, 13.27], [2.79, 7.84, 13.27], [2.79, 3.88, 13.27], [4.19, 5.87, 14.66], [1.39, 5.87, 14.66], [1.4, 1.91, 14.67], [4.18, 1.91, 14.67], [2.79, 3.93, 16.06], [2.79, 7.92, 16.06], [0.0, 1.98, 16.06], [0.0, 5.95, 16.06], [0.0, 3.88, 16.06], [0.0, 7.84, 16.06], [1.4, 1.91, 17.45], [4.18, 1.91, 17.45], [4.19, 5.87, 17.46], [1.39, 5.87, 17.46], [0.0, 7.89, 18.85], [0.0, 3.95, 18.85], [2.79, 5.95, 18.85], [2.79, 1.98, 18.85], [2.79, 7.84, 18.85], [2.79, 3.88, 18.85], [4.15, 5.88, 20.33], [1.35, 5.86, 20.24], [1.42, 1.89, 20.31], [4.19, 1.93, 20.17], [2.82, 3.9, 21.6], [2.79, 0.03, 21.6], [0.07, 1.94, 21.71], [5.57, 5.99, 21.61], [0.03, 3.88, 21.71], [5.55, 7.82, 21.61], [1.21, 1.84, 23.19], [4.01, 1.83, 22.81], [4.37, 5.86, 23.29], [1.54, 5.99, 22.97], [0.15, 0.03, 25.27], [0.18, 3.94, 24.3], [2.76, 5.96, 24.25], [3.13, 1.99, 24.39], [2.89, 7.82, 24.56], [2.78, 3.87, 24.32], [1.51, 5.6, 25.78], [4.54, 2.2, 25.35], [0.18, 5.07, 45.03], [1.57, 1.27, 45.23], [1.58, 4.18, 45.03], [0.18, 6.7, 44.99], [1.58, 7.7, 44.56], [1.58, 2.51, 44.16], [0.18, 2.71, 43.18], [1.58, 7.71, 42.81], [0.18, 7.75, 41.82], [0.18, 2.86, 41.45], [1.58, 3.76, 41.01], [0.18, 6.27, 40.89], [0.18, 1.24, 40.8], [1.58, 5.4, 40.38], [0.18, 1.04, 39.07], [1.58, 5.2, 38.66], [1.58, 0.16, 38.58], [0.18, 2.67, 38.44], [1.57, 3.58, 38.0], [1.58, 6.61, 37.63], [0.19, 6.62, 36.65], [1.57, 3.78, 36.28], [0.18, 3.79, 35.3], [0.19, 6.82, 34.94], [1.59, 7.73, 34.49], [0.18, 2.31, 34.36], [0.18, 5.21, 34.27], [1.58, 1.43, 33.86], [0.18, 5.0, 32.55], [1.58, 1.25, 32.14], [1.58, 4.13, 32.05], [0.18, 6.64, 31.95], [1.58, 7.54, 31.5], [1.58, 2.65, 31.09], [0.19, 2.68, 30.1], [1.59, 7.72, 29.8], [0.19, 7.81, 28.83], [0.2, 2.67, 28.33], [1.57, 3.64, 27.8], [0.19, 6.17, 27.99], [0.18, 1.12, 27.74], [1.58, 5.32, 27.39], [2.97, 5.07, 45.03], [4.36, 1.27, 45.23], [4.37, 4.18, 45.03], [2.97, 6.7, 44.99], [4.36, 7.7, 44.56], [4.36, 2.51, 44.16], [2.97, 2.71, 43.18], [4.36, 7.71, 42.81], [2.97, 7.75, 41.82], [2.97, 2.86, 41.45], [4.36, 3.76, 41.01], [2.97, 6.27, 40.89], [2.97, 1.24, 40.8], [4.37, 5.4, 40.38], [2.97, 1.04, 39.07], [4.36, 5.2, 38.66], [4.37, 0.16, 38.58], [2.97, 2.67, 38.44], [4.36, 3.58, 38.0], [4.37, 6.61, 37.63], [2.98, 6.62, 36.65], [4.36, 3.78, 36.28], [2.97, 3.79, 35.3], [2.98, 6.82, 34.94], [4.37, 7.73, 34.49], [2.97, 2.31, 34.36], [2.97, 5.21, 34.27], [4.37, 1.43, 33.86], [2.97, 5.0, 32.55], [4.36, 1.24, 32.13], [4.37, 4.14, 32.03], [2.97, 6.64, 31.96], [4.36, 7.54, 31.5], [4.36, 2.65, 31.07], [2.97, 2.68, 30.09], [4.35, 7.67, 29.78], [2.96, 7.82, 28.78], [2.94, 2.67, 28.31], [4.37, 3.66, 27.94], [2.96, 6.16, 27.99], [2.95, 1.14, 27.69], [4.36, 5.31, 28.11]], "largest_force_eV_per_A": 0.035}, "notes_on_the_results": {"warnings": ["The slab of BaSrTi₂O₆ carries a field, by which its levels are put 0.14 eV lower at the interface than in its middle. The values are less sure for that.", "BaSrTi₂O₆'s bare levels, and so the dipole, are those of its partly filled plane, and may be far from a real surface's. So may the line-up, where the crystals hardly bond.", "The slab of Si₃N₄ carries a field, by which its levels are put 0.47 eV higher at the interface than in its middle. The values are less sure for that.", "Alone, the slab of Si₃N₄ has states deep in its gap, as a face that isn't fully reconstructed does. Its bare levels, the dipole and the work may therefore be far from a real surface's, and so may the line-up where the crystals hardly bond.", "The joined cell has next to no gap in r²SCAN, so the offsets depend on how the states there are filled."]}, "run_times": ["structure search with the learned potential PET-MAD and D3 (154 atoms): 724 s on 16 vCPUs (AMD EPYC).", "r²SCAN+rVV10 potentials and edges of a bulk crystal in our DFT code, 2 runs (10 to 14 atoms): 7 to 10 s each on 16 vCPUs (AMD EPYC).", "HSE06 band edges of a bulk crystal in our DFT code, 2 runs (10 to 14 atoms): 11 to 12 s each on 16 vCPUs (AMD EPYC).", "r²SCAN+rVV10 relaxation of a slab in our DFT code, 3 runs (70 to 154 atoms): 54 to 261 s each on 16 vCPUs (AMD EPYC).", "r²SCAN+rVV10 single point of a slab in our DFT code, 3 runs (70 to 154 atoms): 27 to 197 s each on 16 vCPUs (AMD EPYC)."]}